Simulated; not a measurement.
{"film": "amorphous InGaZnO₄ of low density (5.53 g/cm³)", "defect": "an added H₂ molecule", "series": "H₂ molecules in amorphous InGaZnO₄ of low density (5.53 g/cm³), from site to site", "method": "Plane-wave PAW DFT in our DFT code, at the one k-point (¼, ¼, ¼) and at the film's own fixed lattice. r²SCAN found the structures, with the middle of a smooth cutoff at 330 eV in the searches and then at 540 eV. HSE06, DD-PBE0 and HISS are single points at those structures, at 510 eV. DD-PBE0 has 1/ε∞ = 0.292 of exact exchange, by the film's calculated ε∞, and HISS is a double range-separated hybrid. An even number of electrons was relaxed without spin, and then tested for a lower magnetic state in r²SCAN, but in the hybrids only at saddles with a narrow gap. \"HSE06, relaxed\" is no single point, but has each structure converged again in HSE06. At each charge DFT relaxed starting structures about the site, and for a full shell that stayed there a learned potential proposed more. The lowest form at the site was taken, which needn't be the lowest in the cell. Where hops were searched, it then settled, step by step, into any lower minimum that it reaches with its electrons kept, either over less than 0.2 eV or, if that minimum is no hop away, by a way no higher than its lowest hop. Values are for the settled form unless they say otherwise. Only intact H₂ was searched, and a split pair may lie lower. Its turning is treated as a harmonic vibration, which is crude in a wide void. A hop moves an O or H by over 1.5 Å to another site, or changes what an H is bonded to. It keeps any trapped electrons at every minimum and saddle on its way, and in r²SCAN has a barrier back of at least 0.15 eV. Its barrier is r²SCAN's highest saddle over the start, with no zero-point energy or correction for images. Where it has several, those within 0.1 eV of that one were tested too, and some lower ones, as where its prefactor is large. Its rate adds the waiting time over any of them that lengthens the wait by a quarter or more in some method. An untested one may still be the slowest. A rate is along that one way, and counts no time in any minimum but the start. A hop's end may fall further. A single hop may be undone, so these aren't the activation energies of diffusion. Climbing-image nudged elastic bands (NEBs) ran towards the likeliest neighbouring minima. A saddle was sought at each hump, and any that converged was relaxed down both sides, until saddles, or NEBs with no hump, joined the two ends, or a few rounds had run. The lowest hops found are given, with each sort of end in turn. Rates are from harmonic transition-state theory with quantum modes and no thermal expansion, times Skodje and Truhlar's tunnelling factor for a parabolic barrier. A prefactor is one saddle's rate divided by exp(−barrier/kT), so it includes the zero-point energy, which the barrier leaves out. Every method's rate has r²SCAN's prefactor, in which any other mode within 15 cm⁻¹ of zero counts as 15. The modes are the whole cell's, at the lower cutoff. Structures and charges are r²SCAN's. In, Ga and Zn count as bonded to O within 2.65, 2.35 and 2.5 Å, and to H within 2.45, 2.2 and 2.25. A bond to O is broken or made if it passes that by 0.15 Å on both sides. Coordinates are in Å from the O, the vacant site, the H or the middle of two H.", "film's_making": "The film is modelled by 8 cubic, periodic and stoichiometric cells of 168 atoms, with no surface and no hydrogen of their own. A learned potential cooled each from a melt, at 10 K/ps from 1,900 to 700 K, in a swollen box that it then released, which left it less dense, with wider voids. r²SCAN relaxed the cells to zero pressure, though a cube keeps a shear stress of about 1 GPa, and aged them: it put a vacancy (neutral, and +2) or a proton at each O, or a hydride beside each metal atom, relaxed, undid that and relaxed again, and kept any form that was over 0.04 eV lower with no O–O or metal–metal bond. A wider search can still find lower ones. A sputtered or ALD film isn't made so, and its structure may differ.", "known_errors": "At 34 sites r²SCAN's search was repeated with twice the effort and another seed. Of their 50 lowest barriers, 37 stayed within 0.05 eV. The rest moved by a median of 24%, and three several-fold, mostly as the defect began in another form. At the full cutoff and with opposite finite differences, 12 hops' r²SCAN prefactors moved by 0.08 of a decade (root mean square; 20%), but the harmonic approximation itself wasn't tested. Converged again in cells eight times as large, in r²SCAN at the lower cutoff, 61 barriers moved by 0.10 eV (root mean square; 12% of their mean), and most where the defect rearranges the film widely. Nine more had saddles whose filled level lay over r²SCAN's conduction edge or within 0.3 eV of it, and at least four of those ionised. Even with their electrons kept at the defect, the nine fell by 25% on average (17% in HSE06 at those structures), and two by over 75%. At the same structures, 31 r²SCAN barriers differed in VASP by 0.05 eV (root mean square; 6%). Against the RPA at the same structures, 36 barriers of defects with H were on average 12% lower in r²SCAN, and 7 to 8% in HSE06 and DD-PBE0, while HISS's scattered by 12%. For 24 of bare vacancies, the root mean square difference was 5% in HSE06 and DD-PBE0, 10% in r²SCAN and 14% in HISS.", "lab_check": "We found no measured barrier or rate that is known to be this defect's, so these values are unchecked. Models of films' anneals and transistors' drift that were built on like calculations have missed their tests against measurements.", "cell": {"atoms": "In24 Ga24 Zn24 O96", "side_Å": 13.16, "film's_density_g/cm³": 5.53}, "site": "cell 4, site 140, an O that was chosen beside its cell's widest void", "charges": [{"charge": "0", "start": {"hydrogen_is": "H₂", "hydrogen": [{"nearest_O_Å": 2.4, "other_H_Å": 0.745, "Bader_charge_e": 0.02}, {"nearest_O_Å": 2.622, "other_H_Å": 0.745, "Bader_charge_e": -0.03}]}, "search": "33 relaxations at neighbouring places, 35 NEBs and 41 saddles", "hops": [{"hop": "H₂ moves to another place", "saddles_on_the_way": 1, "H_moves_Å": [3.81, 3.8], "film's_change": {"furthest_move": "O by 0.16 Å"}, "saddle": {"its_unstable_mode_moves_most": "H", "hydrogen": [{"nearest_O_Å": 2.218, "other_H_Å": 0.741, "Bader_charge_e": 0.02}, {"nearest_O_Å": 2.349, "other_H_Å": 0.741, "Bader_charge_e": -0.03}], "atoms_within_3.5_Å_of_the_moving_H_xyz": "H 0.00 0.00 0.00; H -0.50 -0.43 0.34; Zn 1.34 -1.87 -0.12; O -1.51 1.01 -1.48; Ga -1.47 1.84 0.15; O 0.02 -1.73 -1.60; O -0.60 1.48 1.79; O 0.79 -1.50 1.79; Zn -0.02 0.09 -2.47; Ga 0.63 0.25 2.45; O 1.32 1.39 -1.76; O 2.77 -0.65 -0.13; Ga -1.84 -1.99 -1.67; Ga 2.92 0.37 -1.64; O -3.09 -1.34 -0.53; Ga 0.99 3.09 -1.13", "imaginary_wavenumber_cm⁻¹": 353}, "end": {"hydrogen_is": "H₂", "hydrogen": [{"nearest_O_Å": 2.316, "other_H_Å": 0.744, "Bader_charge_e": -0.04}, {"nearest_O_Å": 2.23, "other_H_Å": 0.744, "Bader_charge_e": 0.02}]}, "end_over_the_start_eV": {"r²SCAN": 0.65, "HSE06": 0.68, "DD-PBE0": 0.68, "HISS": 0.7, "HSE06, relaxed": 0.68}, "barrier_eV": {"r²SCAN": 0.83, "HSE06": 0.84, "DD-PBE0": 0.84, "HISS": 0.87, "HSE06, relaxed": 0.85}, "barrier's_range_across_methods": {"eV": 0.03, "percent_of_their_mean": 4}, "zero-point_change_eV": 0.07, "rates": {"100 °C": {"prefactor_THz": 0.17, "log10_of_the_rate_per_second": {"r²SCAN": 0.0, "HSE06": -0.2, "DD-PBE0": -0.2, "HISS": -0.5, "HSE06, relaxed": -0.2}, "range_in_decades": 0.4, "H's_rate_over_D's": 1.0}, "250 °C": {"prefactor_THz": 0.22, "log10_of_the_rate_per_second": {"r²SCAN": 3.3, "HSE06": 3.2, "DD-PBE0": 3.2, "HISS": 3.0, "HSE06, relaxed": 3.2}, "range_in_decades": 0.3, "H's_rate_over_D's": 1.2}, "400 °C": {"prefactor_THz": 0.25, "log10_of_the_rate_per_second": {"r²SCAN": 5.2, "HSE06": 5.1, "DD-PBE0": 5.1, "HISS": 4.9, "HSE06, relaxed": 5.1}, "range_in_decades": 0.2, "H's_rate_over_D's": 1.2}}}, {"hop": "from H₂ to one H on metal and a hydroxyl", "saddles_on_the_way": 1, "H_moves_Å": [2.08, 2.42], "film's_change": {"furthest_move": "O by 1.27 Å", "move_over_0.5_Å": "1 O", "bonds_broken": "2 Zn–O", "bonds_made": "1 Zn–O"}, "saddle": {"its_unstable_mode_moves_most": "H", "hydrogen": [{"nearest_O_Å": 2.204, "its_metals": "Zn at 1.72 Å (4 O)", "other_H_Å": 1.059, "Bader_charge_e": -0.4}, {"nearest_O_Å": 1.168, "next_O_Å": 2.7, "between_those_O_Å": 2.96, "nearest_O's_metals": "Ga at 1.89 Å (4 O), Zn at 1.96 Å (3 O), In at 2.22 Å (5 O)", "other_H_Å": 1.059, "Bader_charge_e": 0.46}], "atoms_within_3.5_Å_of_the_moving_H_xyz": "H 0.00 0.00 0.00; H -0.31 0.73 0.70; O 0.04 -0.76 -0.89; Zn -1.06 0.50 -1.93; Zn -2.00 0.77 1.03; In -0.82 -2.52 0.17; O -2.22 -1.18 0.98; Ga 1.37 -1.53 -1.98; O -0.06 2.05 -2.13; O 1.01 -2.66 0.99; O 0.92 1.12 3.02; O -2.00 2.72 0.01", "imaginary_wavenumber_cm⁻¹": 698}, "end": {"hydrogen_is": "one H on metal and a hydroxyl", "hydrogen": [{"nearest_O_Å": 2.61, "its_metals": "Zn at 1.65 Å (3 O), Zn at 1.68 Å (3 O)", "other_H_Å": 2.411, "Bader_charge_e": -0.42}, {"nearest_O_Å": 0.967, "next_O_Å": 2.56, "between_those_O_Å": 2.76, "nearest_O's_metals": "Ga at 1.93 Å (4 O), Zn at 2.05 Å (3 O), In at 2.30 Å (5 O)", "other_H_Å": 2.411, "Bader_charge_e": 0.6}]}, "end_over_the_start_eV": {"r²SCAN": -0.04, "HSE06": -0.1, "DD-PBE0": -0.14, "HISS": -0.22, "HSE06, relaxed": -0.11}, "barrier_eV": {"r²SCAN": 0.88, "HSE06": 0.88, "DD-PBE0": 0.88, "HISS": 0.89, "HSE06, relaxed": 0.88}, "barrier's_range_across_methods": {"eV": 0.01, "percent_of_their_mean": 1}, "zero-point_change_eV": 0.03, "rates": {"100 °C": {"prefactor_THz": 0.26, "log10_of_the_rate_per_second": {"r²SCAN": -0.4, "HSE06": -0.4, "DD-PBE0": -0.4, "HISS": -0.6, "HSE06, relaxed": -0.5}, "range_in_decades": 0.2, "H's_rate_over_D's": 2.4}, "250 °C": {"prefactor_THz": 0.17, "log10_of_the_rate_per_second": {"r²SCAN": 2.8, "HSE06": 2.8, "DD-PBE0": 2.8, "HISS": 2.7, "HSE06, relaxed": 2.7}, "range_in_decades": 0.1, "H's_rate_over_D's": 2.2}, "400 °C": {"prefactor_THz": 0.12, "log10_of_the_rate_per_second": {"r²SCAN": 4.5, "HSE06": 4.5, "DD-PBE0": 4.5, "HISS": 4.4, "HSE06, relaxed": 4.5}, "range_in_decades": 0.1, "H's_rate_over_D's": 2.0}}}, {"hop": "from H₂ to one H on metal and a hydroxyl", "saddles_on_the_way": 2, "H_moves_Å": [4.86, 3.13], "film's_change": {"furthest_move": "O by 1.53 Å", "move_over_0.5_Å": "3 O and 1 Zn", "bonds_broken": "1 In–O and 2 Zn–O", "bonds_made": "3 Zn–O"}, "saddle": {"its_unstable_mode_moves_most": "H", "hydrogen": [{"nearest_O_Å": 1.487, "other_H_Å": 0.853, "Bader_charge_e": 0.28}, {"nearest_O_Å": 2.332, "its_metals": "Zn at 2.08 Å (4 O), Zn at 2.12 Å (4 O)", "other_H_Å": 0.853, "Bader_charge_e": -0.33}], "atoms_within_3.5_Å_of_the_moving_H_xyz": "H 0.00 0.00 0.00; H 0.48 -0.71 -0.03; O -0.76 1.27 -0.18; Ga -0.16 1.26 -1.99; Zn 0.08 -2.05 1.50; Zn 0.04 -1.99 -1.66; Ga -0.12 2.36 1.14; O 1.75 1.30 -1.56; O 0.05 -0.49 -2.81; O -1.57 -1.19 2.18; In 2.52 0.39 1.46; O 1.62 -1.26 2.22; O 1.71 2.23 1.22; O -0.43 -3.14 -0.11; Zn -2.96 -0.73 0.99", "imaginary_wavenumber_cm⁻¹": 240}, "end": {"hydrogen_is": "one H on metal and a hydroxyl", "hydrogen": [{"nearest_O_Å": 0.979, "next_O_Å": 2.8, "between_those_O_Å": 2.86, "nearest_O's_metals": "Ga at 1.91 Å (4 O), Ga at 2.06 Å (5 O)", "other_H_Å": 1.683, "Bader_charge_e": 0.56}, {"nearest_O_Å": 2.549, "its_metals": "Zn at 1.63 Å (3 O), Zn at 2.07 Å (4 O)", "other_H_Å": 1.683, "Bader_charge_e": -0.47}]}, "end_over_the_start_eV": {"r²SCAN": 0.44, "HSE06": 0.39, "DD-PBE0": 0.37, "HISS": 0.46, "HSE06, relaxed": 0.39}, "barrier_eV": {"r²SCAN": 1.07, "HSE06": 1.12, "DD-PBE0": 1.13, "HISS": 1.3, "HSE06, relaxed": 1.12}, "barrier's_range_across_methods": {"eV": 0.24, "percent_of_their_mean": 21}, "zero-point_change_eV": 0.02, "rates": {"100 °C": {"prefactor_THz": 0.067, "log10_of_the_rate_per_second": {"r²SCAN": -3.6, "HSE06": -4.3, "DD-PBE0": -4.4, "HISS": -6.8, "HSE06, relaxed": -4.3}, "range_in_decades": 3.2, "H's_rate_over_D's": 1.4}, "250 °C": {"prefactor_THz": 0.051, "log10_of_the_rate_per_second": {"r²SCAN": 0.4, "HSE06": -0.1, "DD-PBE0": -0.1, "HISS": -1.9, "HSE06, relaxed": -0.1}, "range_in_decades": 2.3, "H's_rate_over_D's": 1.5}, "400 °C": {"prefactor_THz": 0.04, "log10_of_the_rate_per_second": {"r²SCAN": 2.6, "HSE06": 2.2, "DD-PBE0": 2.2, "HISS": 0.8, "HSE06, relaxed": 2.2}, "range_in_decades": 1.8, "H's_rate_over_D's": 1.5}}}]}], "note_on_the_runs": "A run of rough relaxations has up to four, with the time of all and the steps of the longest.", "run_times": ["rough r²SCAN relaxations of a search, in our DFT code, 9 runs (170 atoms): 142 to 716 s each on 8 vCPUs (AMD EPYC).", "rough r²SCAN bands, with their saddles and descents, in our DFT code, 35 runs (170 atoms): 134 to 3,118 s each on 8 vCPUs (AMD EPYC).", "r²SCAN saddle search and single point, in our DFT code, 3 runs (170 atoms): 312 to 381 s each on 8 vCPUs (AMD EPYC).", "single points in HSE06, DD-PBE0, HISS, with the search for lower states, in our DFT code, 6 runs (170 atoms): 42 to 61 s each on one H200.", "HSE06 saddle search and single point, in our DFT code, 3 runs (170 atoms): 28 to 41 s each on one H200.", "r²SCAN relaxation and single point, in our DFT code, 3 runs (170 atoms): 261 to 350 s each on 8 vCPUs (AMD EPYC).", "HSE06 relaxation and single point, in our DFT code, 3 runs (170 atoms): 23 to 30 s each on one H200.", "the whole cell's rough r²SCAN force constants, by finite differences, in our DFT code, 4 runs (170 atoms): 179 to 227 s each on one H200."]}